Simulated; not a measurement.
{"property": "energy of slip along a plane", "host": "Cu3Pd", "host_structure": "L1₂", "slip": "slip by 1/2[1 1 0] on (0 0 1)", "series": ["The slip by 1/2[1 1 0] on (0 0 1) in L1₂ crystals", "Slip in L1₂ Cu3Pd"], "definition": "It's the generalised stacking-fault energy: the excess over the perfect crystal, for each unit of area, as the crystal above a plane slips on that below. Its highest value is the unstable fault energy, and isn't a dislocation's Peierls barrier. On the straight path the atoms and the cell relax only along the normal. No atom relaxes along the vector, and the plane keeps its smallest cell, so a lower route may exist. Where the plane has unlike gaps between its layers of atoms, the curve is for one of them, which the structure shows.", "method": "r²SCAN, with plane waves and PAW, in a leaning periodic cell of 24 atoms with no vacuum, and one slip plane in its 22 Å. The learned potential PET-MAD mapped 99 shifts, up to 0.9 Å to either side of the straight path. It found no route over 4% lower, and r²SCAN's top fell by under 2% when it was shaken and freed sideways. The plane waves faded out smoothly about a cutoff of 450 eV, with Gaussian smearing of 0.2 eV, and energies are taken to zero width. It was relaxed on 9×9×2 k-points, and its energy is on 15×15×2. The DFT code's search for lower electronic states ran on each final structure, and included magnetic ones. PBEsol, RPBE and LDA repeated the highest points and the end as single points on r²SCAN's structures, at 360, 360 and 360 eV. The structures were scaled by 0.995 for PBEsol, 1.024 for RPBE and 0.984 for LDA, which brings the pure host to that functional's own volume. There is no spin–orbit coupling, and no vibration or temperature. Neighbours are listed out to 3.17 Å, or to 1.22 times the nearest one's distance if that is more.", "known_errors": "The energy of slip hasn't been checked against measurements. Cells half as long again moved six curves' tops by 0.3% on average. A search on a wider grid, with about four times the points, found no lower unbroken path for any of 20 curves drawn at random.", "geometry_r2SCAN": {"vector_in_the_printed_cells_ang": [-1.836, -1.836, 0.0], "its_length_ang": 2.597, "gap_between_the_atomic_planes_ang": 1.836}, "straight_path": {"highest_energy_mJ_per_m2": {"r2SCAN": 815, "PBEsol": 889, "RPBE": 698, "LDA": 927}, "agreement": "The methods agree on the sign. They span 229, or 28% of their mean size.", "its_share_of_the_vector": 0.5, "steepest_slope_r2SCAN_GPa": 10.57, "curve_r2SCAN": {"share_of_the_vector": [0.1, 0.2, 0.3, 0.4, 0.5, 0.6, 0.7, 0.8, 0.9, 1.0], "energy_mJ_per_m2": [132, 397, 628, 770, 815, 764, 613, 368, 87.5, -43.6], "restoring_stress_GPa": [9.13, 10.38, 7.44, 3.71, 0.0, -3.78, -7.7, -10.86, -9.59, 0.0], "expansion_along_the_normal_ang": [0.05, 0.14, 0.22, 0.27, 0.29, 0.26, 0.21, 0.12, 0.02, -0.03], "shortest_distance_across_the_plane_ang": ["Pd–Cu 2.51", "Pd–Cu 2.49", "Pd–Cu 2.50", "Pd–Cu 2.50", "Pd–Cu 2.51", "Pd–Cu 2.50", "Pd–Cu 2.49", "Pd–Cu 2.49", "Pd–Cu 2.50", "Pd–Cu 2.59"]}, "at_the_highest_point_r2SCAN": {"on_the_coarser_mesh_mJ_per_m2": 813, "nearest_inequivalent_atoms": [{"element": "Cu", "height_ang": -2.9, "neighbours_ang": "2 Cu at 2.578, 4 Pd at 2.593, 6 Cu at 2.598", "bader_charge_e": 0.13}, {"element": "Cu", "height_ang": -1.09, "neighbours_ang": "2 Cu at 2.523, 4 Cu at 2.578, 4 Pd at 2.597", "bader_charge_e": 0.12}, {"element": "Pd", "height_ang": -1.07, "neighbours_ang": "2 Cu at 2.506, 4 Cu at 2.592, 4 Cu at 2.597", "bader_charge_e": -0.36}, {"element": "Cu", "height_ang": 1.07, "neighbours_ang": "1 Pd at 2.506, 1 Cu at 2.523, 2 Cu at 2.590, 2 Pd at 2.590, 4 Cu at 2.597", "bader_charge_e": 0.12}, {"element": "Cu", "height_ang": 2.9, "neighbours_ang": "4 Cu at 2.590, 4 Cu at 2.596, 4 Pd at 2.597", "bader_charge_e": 0.13}, {"element": "Pd", "height_ang": 2.9, "neighbours_ang": "4 Cu at 2.590, 8 Cu at 2.596", "bader_charge_e": -0.39}], "cell_ang": [[3.672, 0.0, 0.0], [0.0, 3.672, 0.0], [-0.918, -0.918, 22.322]], "atoms_ang": ["Cu 0.000 1.836 0.860", "Cu 1.836 0.000 0.860", "Cu 1.836 1.836 2.695", "Pd 0.000 0.000 2.697", "Cu 0.000 1.836 4.533", "Cu 1.836 0.000 4.533", "Cu 1.836 1.836 6.364", "Pd 0.000 0.000 6.373", "Cu 0.000 1.836 8.203", "Cu 1.836 0.000 8.203", "Cu 1.836 1.836 10.013", "Pd 0.000 0.000 10.032", "Cu 2.754 0.918 12.176", "Cu 0.918 2.754 12.176", "Cu 0.918 0.918 14.002", "Pd 2.754 2.754 14.002", "Cu 2.754 0.918 15.836", "Cu 0.918 2.754 15.836", "Cu 0.918 0.918 17.674", "Pd 2.754 2.754 17.669", "Cu 2.754 0.918 19.508", "Cu 0.918 2.754 19.508", "Cu 0.918 0.918 21.345", "Pd 2.754 2.754 21.344"]}}, "energy_at_the_straight_path's_end_mJ_per_m2": {"r2SCAN": -43.6, "PBEsol": -42.3, "RPBE": -34.4, "LDA": -47.0}, "perfect_crystal_r2SCAN": {"space_group": "Pm-3m (221)", "unstrained_cell_to_which_the_indices_refer": {"a_ang": 3.672, "b_ang": 3.672, "c_ang": 3.672, "alpha": 90.0, "beta": 90.0, "gamma": 90.0}, "bulk_modulus_at_fixed_shape_and_sites_GPa": 168, "atoms": [{"element": "Cu", "neighbours_ang": "8 Cu at 2.597, 4 Pd at 2.597", "bader_charge_e": 0.13}, {"element": "Pd", "neighbours_ang": "12 Cu at 2.597", "bader_charge_e": -0.39}]}, "run_times": ["r²SCAN relaxation of the perfect crystal, in the DFT code (4 atoms): 22 s on 8 vCPUs (AMD EPYC).", "a search of paths of slip on the learned potential PET-MAD (16 atoms): 29 s on 16 vCPUs (Intel Xeon).", "r²SCAN single points of the perfect crystal, in the DFT code (24 atoms): 650 s on 8 vCPUs (AMD EPYC 9755).", "r²SCAN relaxations and single points along a slip, in the DFT code, 2 runs (24 atoms): 598 to 3,662 s each on 16 vCPUs (Intel Xeon 6975P-C).", "PBEsol search for the perfect crystal's volume, in the DFT code (4 atoms): 15 s on 8 vCPUs (Intel Xeon).", "PBEsol single points on r²SCAN's structures, in the DFT code (24 atoms): 258 s on 16 vCPUs (Intel Xeon 6975P-C).", "RPBE search for the perfect crystal's volume, in the DFT code (4 atoms): 21 s on 8 vCPUs (Intel Xeon).", "RPBE single points on r²SCAN's structures, in the DFT code (24 atoms): 665 s on 16 vCPUs (Intel Xeon Platinum 8488C).", "LDA search for the perfect crystal's volume, in the DFT code (4 atoms): 13 s on 8 vCPUs (Intel Xeon).", "LDA single points on r²SCAN's structures, in the DFT code (24 atoms): 341 s on 16 vCPUs (Intel Xeon 6975P-C)."]}